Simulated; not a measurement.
{"material": "R-3c GaBO₃(10-14) on Pm-3m SrTiO₃(110)", "family": "junctions of semiconductors and insulators", "design": {"substrate": "SrTiO3", "film": "GaBO3", "fit": 1}, "method": "One abrupt interface between two stoichiometric slabs in vacuum, at 0 K, with the film strained to the substrate. Indices are on the axes of each space group's standard setting. Each crystal was relaxed beforehand in r²SCAN+rVV10 in VASP. The learned potential PET-MAD ranked its faces and endings, and with D3 chose the arrangement, and but for magnetic metals and some other magnets set the film's thinning and inner displacements and each slab's far face, which DFT holds as they are. r²SCAN+rVV10 in our DFT code (PAW, 480 eV, dipole correction) relaxed up to 6 Å on each side of the interface, and the same atoms of each slab alone, for up to three pairs of endings. The values are those of the pair with the highest work of separation less the cost of its two cuts, which is the potential's less what the bare slabs gain in DFT. Band edges are those of the unstrained bulk crystals in HSE06, plus any spin–orbit shift from r²SCAN in VASP, lined up by the atoms' potentials in each slab's middle, and followed to the interface along any field there.", "check_against_measurements": {"summary": "The valence offsets were compared with published measurements on 103 pairs, whatever face was measured, and the conduction offsets on 40, many of them derived from measured gaps. They were 0.91 and 0.93 eV off (root mean square). Half of the valence offsets were within 0.38 eV, but 19 missed by over 1 eV, and the worst by 3.9 eV. Sorted afterwards, those with a face that is said to be made neutral by a partly filled plane, or with a warning of a field, did no better than predicting no change, and those with a gap of over 6 eV were about 1.2 eV off. The work and the dipole are unchecked. About a fifth of the library was added after this comparison: most of its magnets, ordered alloys and semimetals, every crystal of over 24 atoms, and those with Pr, Nd or a noble gas.", "properties": {"valence offset": {"bar": "missed, with a mean error in a change of 0.92 eV, against a bar of 0.35 and 1.76 for predicting no change", "least_change_taken_as_resolved": "0.95 eV"}, "conduction offset": {"bar": "missed, with a mean error in a change of 0.70 eV, against a bar of 0.35 and 1.42 for predicting no change", "least_change_taken_as_resolved": "0.95 eV"}}}, "known_limit": "Our DFT code often warns that a k-mesh, which is shifted off Γ, lacks the crystal's symmetry. For 107 bulk crystals with that warning, the HSE06 gaps were within 0.1 eV of VASP's. Its effect on the slabs is untested.", "warnings": ["Nothing tests how far the two crystals would react in time, or whether this interface could be grown. Other faces, endings or oxygen contents can give very different values."], "caution": "Some of these results are doubtful; see the notes after them.", "substrate": {"formula": "SrTiO3", "space_group": "Pm-3m", "lattice_lengths_A": [3.902, 3.902, 3.902], "face": "(110)", "cells_in_the_ending": 1, "outer_planes_before_relaxing": "O, SrTiO at 1.4 Å, O₂ at 2.8 Å (the cut goes through a plane of O₂, and leaves it partly filled, with O)", "on_the_relaxed_bare_face": "each element's outermost atom lies at a depth of 0.0 Å for O, 1.0 Å for Ti and 1.0 Å for Sr", "hse06_gap_eV": 3.34, "r2scan_rvv10_gap_without_spin_orbit_coupling_eV": 2.27, "spin_orbit_coupling_included": true, "bare_ionisation_energy_eV": 7.16, "bare_electron_affinity_eV": 3.82}, "film": {"formula": "GaBO3", "space_group": "R-3c", "lattice_lengths_A": [4.572, 4.572, 14.143], "face": "(10-14)", "cells_in_the_ending": 1, "outer_planes_before_relaxing": "O₂, Ga₂B₂O₂ at 0.8 Å, O₂ at 1.6 Å, O₂ at 2.6 Å", "on_the_relaxed_bare_face": "each element's outermost atom lies at a depth of 0.0 Å for O, 0.7 Å for B and 0.9 Å for Ga", "note": "The lattice lengths are the unstrained crystal's, and the bare levels the strained film's.", "hse06_gap_eV": 6.31, "r2scan_rvv10_gap_without_spin_orbit_coupling_eV": 5.06, "spin_orbit_coupling_included": true, "bare_ionisation_energy_eV": 9.48, "bare_electron_affinity_eV": 3.17}, "fit": "2 cells of GaBO₃(10-14) on 3 of SrTiO₃(110), with [20-2-1] along [1-11], in 64.6 Å² and 245 atoms; the film is strained by +4.5% and −4.5% in the plane and +0.5% along its normal", "values": {"valence_offset_eV": -1.07, "conduction_offset_eV": 1.9, "work_of_separation_J_per_m2": 1.59, "shortest_distance_across_A": 1.43, "interface_dipole_eV": 1.25, "alignment": "straddling (type I), with the lower conduction edge in SrTiO₃ and the higher valence edge in SrTiO₃"}, "standard_errors": {}, "definitions": {"valence_offset_eV": "The film's valence edge less the substrate's.", "conduction_offset_eV": "The film's conduction edge less the substrate's.", "work_of_separation_J_per_m2": "The energy to part the interface into two relaxed slabs, with the film still strained.", "shortest_distance_across_A": "The shortest distance between an atom of the substrate and one of the film.", "interface_dipole_eV": "How far joining raises the film's levels against the substrate's, from where a common vacuum level puts them."}, "search": ["the learned potential PET-MAD, with D3's dispersion, relaxed 32 placings, and has a work of separation of 1.60 J/m² for this one", "SrTiO₃ ends, before relaxing and in one cell of its face, in O, SrTiO at 1.4 Å, O₂ at 2.8 Å (the cut goes through a plane of O₂, and leaves it partly filled, with O)", "GaBO₃ ends, before relaxing and in one cell of its face, in O₂, Ga₂B₂O₂ at 0.8 Å, O₂ at 1.6 Å, O₂ at 2.6 Å"], "other_endings": [], "bonding": "shortest distance across 1.43 Å (B–O, the film's atom first); contacts within 1.17 times their covalent radii and 0.7 Å of both atoms' shortest: B–O 1.5 per nm² at 1.43 Å, Ga–O 3.1 per nm² at 1.86–1.94 Å, O–Ti 3.1 per nm² at 2.00–2.01 Å, O–Sr 6.2 per nm² at 2.47–2.93 Å, B–Sr 1.5 per nm² at 3.00 Å", "structure": {"cell_A": [[3.902, 5.518, 0.0], [-7.804, 5.518, 0.0], [0.0, 0.0, 50.4]], "symbols": "O Sr Ti O O O Sr Ti O O O Sr Ti O O O Sr Ti O O O Sr Ti O O O Sr Ti O O O Sr Ti O O O Sr Ti O O O Sr Ti O O O Sr Ti O O O Sr Ti O O O Sr Ti O O O Sr Ti O O O Sr Ti O O O Sr Ti O O O Sr Ti O O O Sr Ti O O O Sr Ti O O O Sr Ti O O O Sr Ti O O O Sr Ti O O O O Ga Ga B B O O O O O O Ga Ga B B O O O O O O Ga Ga B B O O O O O O Ga Ga B B O O O O O O Ga Ga B B O O O O O O Ga Ga B B O O O O O O Ga Ga B B O O O O O O Ga Ga B B O O O O O O Ga Ga B B O O O O O O Ga Ga B B O O O O O O Ga Ga B B O O O O O O Ga Ga B B O O O O O O Ga Ga B B O O O O O O Ga Ga B B O O O O", "substrate_atoms": 105, "positions_from_the_learned_potential_A": [[-5.85, 4.44, 6.55], [-3.9, 5.59, 7.63], [-1.95, 8.55, 7.58], [-3.9, 8.12, 7.45], [-1.95, 6.72, 8.87], [-1.95, 9.48, 9.13], [-3.9, 8.31, 10.4], [-1.95, 5.58, 10.35], [-3.9, 5.5, 10.36], [-5.85, 4.14, 11.75], [-1.95, 6.9, 11.75], [-3.9, 5.52, 13.13], [-1.95, 8.28, 13.13], [-3.9, 8.28, 13.13], [-1.95, 6.9, 14.51], [-5.85, 4.14, 14.51], [-3.9, 8.28, 15.89], [-1.95, 5.52, 15.89], [-3.9, 5.52, 15.89], [-5.85, 4.14, 17.26], [-1.95, 6.9, 17.26], [-3.9, 5.52, 18.64], [-1.95, 8.28, 18.64], [-3.9, 8.28, 18.64], [-1.96, 6.92, 20.08], [-5.84, 4.14, 19.98], [-3.93, 8.32, 21.31], [-1.93, 5.49, 21.42], [-3.91, 5.52, 21.41], [-1.97, 9.58, 22.71], [-1.92, 6.63, 22.97], [-3.93, 5.48, 24.06], [-1.95, 8.29, 23.96], [-3.93, 8.02, 23.78], [-2.42, 9.17, 25.51], [1.95, 4.44, 6.55], [0.0, 0.07, 7.63], [1.95, 3.03, 7.58], [0.0, 2.6, 7.45], [-5.85, 6.72, 8.87], [1.95, 3.96, 9.13], [0.0, 2.79, 10.4], [-5.85, 5.58, 10.35], [-3.9, 11.02, 10.36], [1.95, 4.14, 11.75], [-5.85, 6.9, 11.75], [0.0, 0.0, 13.13], [1.95, 2.76, 13.13], [0.0, 2.76, 13.13], [-5.85, 6.9, 14.51], [1.95, 4.14, 14.51], [0.0, 2.76, 15.89], [-5.85, 5.52, 15.89], [0.0, 0.0, 15.89], [1.95, 4.14, 17.26], [-5.85, 6.9, 17.26], [0.0, 0.0, 18.64], [1.95, 2.76, 18.64], [0.0, 2.76, 18.64], [-5.84, 6.9, 20.02], [1.94, 4.13, 19.98], [0.01, 2.77, 21.45], [-5.86, 5.58, 21.38], [-3.91, 10.98, 21.31], [1.94, 4.06, 22.71], [-5.98, 6.78, 22.81], [0.07, 0.16, 24.21], [-5.66, 8.37, 24.22], [0.02, 2.8, 24.23], [2.37, 4.29, 25.34], [-1.95, 4.44, 6.55], [0.0, 5.59, 7.63], [-1.95, 3.03, 7.58], [0.0, 8.12, 7.45], [1.95, 6.72, 8.87], [-1.95, 3.96, 9.13], [-3.9, 2.79, 10.4], [1.95, 5.58, 10.35], [0.0, 5.5, 10.36], [-1.95, 4.14, 11.75], [-1.95, 1.38, 11.75], [0.0, 5.52, 13.13], [-1.95, 2.76, 13.13], [-3.9, 2.76, 13.13], [-1.95, 1.38, 14.51], [-1.95, 4.14, 14.51], [-3.9, 2.76, 15.89], [1.95, 5.52, 15.89], [0.0, 5.52, 15.89], [-1.95, 4.14, 17.26], [-1.95, 1.38, 17.26], [0.0, 5.52, 18.64], [-1.95, 2.76, 18.64], [-3.9, 2.76, 18.64], [-1.96, 1.4, 20.04], [-1.97, 4.16, 19.98], [-3.85, 2.75, 21.37], [1.98, 5.53, 21.44], [0.0, 5.5, 21.38], [-1.97, 3.99, 22.68], [2.01, 6.78, 22.85], [0.15, 5.51, 24.15], [-1.88, 2.86, 24.24], [-0.11, 8.16, 24.06], [-2.27, 4.19, 25.38], [-0.16, 3.27, 43.85], [0.42, 7.0, 43.85], [-1.23, 7.18, 42.94], [-3.33, 4.53, 42.94], [-2.36, 1.72, 43.14], [-0.3, 4.4, 43.14], [-1.2, 0.88, 43.2], [-1.48, 5.22, 43.2], [-2.37, 2.82, 42.26], [0.74, 4.76, 42.26], [-0.58, 7.03, 41.14], [0.22, 2.33, 41.14], [-1.66, 2.63, 40.4], [0.33, 5.37, 40.4], [-2.6, 5.38, 40.35], [-0.67, 8.16, 40.35], [-1.46, 4.58, 40.4], [2.1, 6.2, 40.4], [1.22, 3.73, 39.55], [-3.5, 2.93, 39.55], [-0.91, 2.46, 38.55], [-0.07, 6.02, 38.55], [-1.95, 6.31, 37.73], [-3.91, 3.56, 37.73], [0.98, 6.3, 37.72], [-1.0, 3.56, 37.72], [2.12, 5.5, 37.71], [-2.13, 4.37, 37.73], [0.9, 7.41, 36.91], [0.07, 3.85, 36.91], [-1.23, 6.14, 35.9], [-0.4, 1.42, 35.9], [-2.28, 1.72, 35.08], [-0.33, 4.48, 35.08], [-3.24, 4.47, 35.07], [-1.32, 7.24, 35.07], [-2.11, 3.66, 35.06], [1.45, 5.29, 35.08], [0.58, 2.81, 34.26], [-0.25, 7.53, 34.26], [-1.55, 1.55, 33.25], [-0.72, 5.11, 33.25], [-2.6, 5.4, 32.43], [-0.65, 8.16, 32.43], [0.34, 5.39, 32.42], [-1.64, 2.64, 32.42], [1.47, 4.59, 32.41], [-2.77, 3.46, 32.43], [0.25, 6.5, 31.61], [-0.57, 2.93, 31.61], [-1.88, 5.21, 30.63], [2.84, 6.02, 30.58], [0.99, 6.34, 29.78], [-0.99, 3.56, 29.81], [-3.88, 3.57, 29.78], [-1.96, 6.32, 29.84], [-2.75, 2.74, 29.77], [0.79, 4.4, 29.73], [-0.07, 1.89, 28.97], [-0.91, 6.59, 29.01], [1.7, 6.23, 27.87], [-1.43, 4.09, 27.96], [0.92, 1.75, 27.34], [2.56, 4.67, 27.17], [-0.38, 4.49, 27.16], [1.21, 7.02, 26.82], [0.72, 3.64, 27.09], [0.25, 8.02, 27.06], [-0.42, 5.69, 26.53], [-1.99, 1.46, 25.65], [-4.06, 6.03, 43.85], [-3.48, 9.76, 43.85], [2.68, 4.42, 42.94], [0.57, 1.77, 42.94], [-6.26, 4.47, 43.14], [-4.21, 7.16, 43.14], [-5.1, 3.64, 43.2], [-5.38, 7.98, 43.2], [-6.27, 5.58, 42.26], [-3.16, 7.52, 42.26], [-4.48, 9.79, 41.14], [-3.69, 5.09, 41.14], [-5.56, 5.39, 40.4], [-3.57, 8.13, 40.4], [1.3, 2.62, 40.35], [3.23, 5.4, 40.35], [-5.36, 7.34, 40.4], [-1.8, 8.96, 40.4], [-2.68, 6.49, 39.55], [-7.4, 5.69, 39.55], [-4.81, 5.22, 38.55], [-3.98, 8.78, 38.55], [1.95, 3.56, 37.73], [-0.0, 0.8, 37.73], [-2.92, 9.06, 37.72], [-4.9, 6.32, 37.72], [-1.78, 8.26, 37.71], [-6.03, 7.13, 37.73], [-3.0, 10.17, 36.91], [-3.83, 6.61, 36.91], [-5.13, 8.9, 35.9], [-4.3, 4.18, 35.9], [-6.18, 4.48, 35.08], [-4.23, 7.24, 35.08], [0.66, 1.71, 35.07], [2.58, 4.48, 35.07], [-6.01, 6.42, 35.06], [-2.45, 8.05, 35.08], [-3.33, 5.57, 34.26], [-4.15, 10.29, 34.26], [-5.46, 4.31, 33.25], [-4.62, 7.87, 33.25], [1.3, 2.64, 32.43], [3.25, 5.4, 32.43], [-3.57, 8.15, 32.42], [-5.54, 5.4, 32.42], [-2.43, 7.35, 32.41], [-6.68, 6.22, 32.43], [-3.65, 9.26, 31.61], [-4.47, 5.69, 31.61], [-5.76, 8.03, 30.56], [-1.06, 8.8, 30.57], [-2.9, 9.1, 29.73], [-4.84, 6.32, 29.79], [0.02, 0.78, 29.79], [1.94, 3.61, 29.75], [-6.65, 5.51, 29.75], [-3.08, 7.14, 29.77], [-3.92, 4.67, 28.98], [-4.83, 9.43, 28.89], [-2.3, 8.94, 27.86], [-5.16, 6.98, 28.02], [-3.14, 4.36, 27.12], [-1.51, 7.25, 27.33], [-4.6, 6.49, 26.79], [-2.29, 9.89, 26.75], [-3.12, 6.46, 26.67], [-7.32, 5.42, 26.88], [-5.51, 7.12, 25.75], [-4.87, 5.04, 26.6]], "relaxed_positions_A": [[-5.85, 4.44, 6.55], [-3.9, 5.59, 7.63], [-1.95, 8.55, 7.58], [-3.9, 8.12, 7.45], [-1.95, 6.72, 8.87], [-1.95, 9.48, 9.13], [-3.9, 8.31, 10.4], [-1.95, 5.58, 10.35], [-3.9, 5.5, 10.36], [-5.85, 4.14, 11.75], [-1.95, 6.9, 11.75], [-3.9, 5.52, 13.13], [-1.95, 8.28, 13.13], [-3.9, 8.28, 13.13], [-1.95, 6.9, 14.51], [-5.85, 4.14, 14.51], [-3.9, 8.28, 15.89], [-1.95, 5.52, 15.89], [-3.9, 5.52, 15.89], [-5.85, 4.14, 17.26], [-1.95, 6.9, 17.26], [-3.9, 5.52, 18.64], [-1.95, 8.28, 18.64], [-3.9, 8.28, 18.64], [-1.96, 6.92, 20.1], [-5.84, 4.14, 19.99], [-3.93, 8.32, 21.31], [-1.92, 5.49, 21.41], [-3.91, 5.51, 21.42], [-1.96, 9.58, 22.73], [-1.92, 6.62, 22.99], [-3.93, 5.47, 24.05], [-1.94, 8.28, 23.97], [-3.93, 8.01, 23.79], [-2.42, 9.15, 25.53], [1.95, 4.44, 6.55], [0.0, 0.07, 7.63], [1.95, 3.03, 7.58], [0.0, 2.6, 7.45], [-5.85, 6.72, 8.87], [1.95, 3.96, 9.13], [0.0, 2.79, 10.4], [-5.85, 5.58, 10.35], [-3.9, 11.02, 10.36], [1.95, 4.14, 11.75], [-5.85, 6.9, 11.75], [0.0, 0.0, 13.13], [1.95, 2.76, 13.13], [0.0, 2.76, 13.13], [-5.85, 6.9, 14.51], [1.95, 4.14, 14.51], [0.0, 2.76, 15.89], [-5.85, 5.52, 15.89], [0.0, 0.0, 15.89], [1.95, 4.14, 17.26], [-5.85, 6.9, 17.26], [0.0, 0.0, 18.64], [1.95, 2.76, 18.64], [0.0, 2.76, 18.64], [-5.85, 6.9, 20.04], [1.94, 4.13, 19.99], [0.02, 2.77, 21.45], [-5.85, 5.58, 21.38], [-3.91, 10.98, 21.33], [1.94, 4.05, 22.72], [-5.98, 6.77, 22.82], [0.06, 0.14, 24.2], [-5.67, 8.36, 24.2], [0.02, 2.78, 24.24], [2.37, 4.28, 25.35], [-1.95, 4.44, 6.55], [0.0, 5.59, 7.63], [-1.95, 3.03, 7.58], [0.0, 8.12, 7.45], [1.95, 6.72, 8.87], [-1.95, 3.96, 9.13], [-3.9, 2.79, 10.4], [1.95, 5.58, 10.35], [0.0, 5.5, 10.36], [-1.95, 4.14, 11.75], [-1.95, 1.38, 11.75], [0.0, 5.52, 13.13], [-1.95, 2.76, 13.13], [-3.9, 2.76, 13.13], [-1.95, 1.38, 14.51], [-1.95, 4.14, 14.51], [-3.9, 2.76, 15.89], [1.95, 5.52, 15.89], [0.0, 5.52, 15.89], [-1.95, 4.14, 17.26], [-1.95, 1.38, 17.26], [0.0, 5.52, 18.64], [-1.95, 2.76, 18.64], [-3.9, 2.76, 18.64], [-1.96, 1.4, 20.05], [-1.96, 4.16, 19.99], [-3.84, 2.75, 21.37], [1.99, 5.53, 21.43], [-0.0, 5.5, 21.39], [-1.97, 3.98, 22.69], [2.0, 6.77, 22.86], [0.15, 5.5, 24.14], [-1.88, 2.85, 24.23], [-0.11, 8.15, 24.07], [-2.26, 4.19, 25.39], [-0.16, 3.27, 43.85], [0.42, 7.0, 43.85], [-1.23, 7.18, 42.94], [-3.34, 4.53, 42.94], [-2.37, 1.72, 43.14], [-0.31, 4.4, 43.14], [-1.21, 0.88, 43.2], [-1.48, 5.22, 43.2], [-2.38, 2.82, 42.26], [0.74, 4.76, 42.26], [-0.58, 7.03, 41.14], [0.21, 2.33, 41.14], [-1.66, 2.63, 40.41], [0.32, 5.37, 40.4], [-2.6, 5.38, 40.35], [-0.68, 8.16, 40.36], [-1.47, 4.58, 40.4], [2.09, 6.2, 40.41], [1.22, 3.73, 39.55], [-3.51, 2.93, 39.55], [-0.91, 2.46, 38.55], [-0.08, 6.02, 38.55], [-1.96, 6.31, 37.73], [-3.91, 3.56, 37.73], [0.98, 6.3, 37.72], [-1.0, 3.56, 37.72], [2.11, 5.5, 37.72], [-2.13, 4.37, 37.73], [0.89, 7.41, 36.91], [0.07, 3.85, 36.91], [-1.24, 6.14, 35.9], [-0.4, 1.42, 35.9], [-2.28, 1.72, 35.08], [-0.33, 4.48, 35.08], [-3.25, 4.47, 35.07], [-1.32, 7.24, 35.07], [-2.11, 3.66, 35.07], [1.44, 5.29, 35.08], [0.57, 2.81, 34.26], [-0.25, 7.53, 34.26], [-1.56, 1.55, 33.25], [-0.73, 5.11, 33.25], [-2.6, 5.4, 32.43], [-0.66, 8.16, 32.43], [0.33, 5.39, 32.42], [-1.65, 2.64, 32.42], [1.47, 4.59, 32.42], [-2.78, 3.46, 32.43], [0.25, 6.5, 31.61], [-0.58, 2.93, 31.61], [-1.88, 5.22, 30.65], [2.84, 6.03, 30.6], [0.98, 6.34, 29.76], [-0.99, 3.55, 29.8], [-3.88, 3.57, 29.79], [-1.97, 6.32, 29.85], [-2.76, 2.74, 29.79], [0.78, 4.39, 29.75], [-0.07, 1.89, 28.98], [-0.92, 6.59, 29.03], [1.69, 6.22, 27.89], [-1.44, 4.1, 27.97], [0.91, 1.75, 27.33], [2.55, 4.67, 27.16], [-0.39, 4.49, 27.16], [1.21, 7.03, 26.83], [0.71, 3.64, 27.11], [0.25, 8.03, 27.08], [-0.43, 5.7, 26.54], [-1.98, 1.46, 25.67], [-4.06, 6.03, 43.85], [-3.48, 9.76, 43.85], [2.67, 4.42, 42.94], [0.57, 1.77, 42.94], [-6.27, 4.47, 43.14], [-4.21, 7.16, 43.14], [-5.11, 3.64, 43.2], [-5.38, 7.98, 43.2], [-6.28, 5.58, 42.26], [-3.17, 7.52, 42.26], [-4.49, 9.79, 41.14], [-3.69, 5.09, 41.14], [-5.56, 5.39, 40.41], [-3.58, 8.13, 40.4], [1.3, 2.62, 40.35], [3.23, 5.4, 40.36], [-5.37, 7.34, 40.4], [-1.81, 8.96, 40.41], [-2.68, 6.49, 39.55], [-7.41, 5.69, 39.55], [-4.82, 5.22, 38.55], [-3.98, 8.78, 38.55], [1.94, 3.56, 37.73], [-0.01, 0.8, 37.73], [-2.93, 9.06, 37.72], [-4.9, 6.32, 37.72], [-1.79, 8.26, 37.72], [-6.04, 7.13, 37.73], [-3.01, 10.17, 36.91], [-3.83, 6.61, 36.91], [-5.14, 8.9, 35.9], [-4.31, 4.18, 35.9], [-6.18, 4.48, 35.08], [-4.23, 7.24, 35.08], [0.65, 1.71, 35.07], [2.58, 4.48, 35.07], [-6.01, 6.42, 35.07], [-2.46, 8.05, 35.08], [-3.33, 5.57, 34.26], [-4.16, 10.29, 34.26], [-5.46, 4.31, 33.25], [-4.63, 7.87, 33.25], [1.3, 2.64, 32.43], [3.25, 5.4, 32.43], [-3.57, 8.15, 32.42], [-5.55, 5.4, 32.42], [-2.43, 7.35, 32.42], [-6.68, 6.22, 32.43], [-3.65, 9.26, 31.61], [-4.48, 5.69, 31.61], [-5.77, 8.03, 30.58], [-1.06, 8.79, 30.59], [-2.92, 9.1, 29.72], [-4.84, 6.3, 29.78], [0.01, 0.79, 29.79], [1.93, 3.6, 29.76], [-6.66, 5.51, 29.76], [-3.08, 7.14, 29.78], [-3.92, 4.67, 29.0], [-4.83, 9.43, 28.9], [-2.3, 8.93, 27.88], [-5.17, 6.99, 28.03], [-3.14, 4.36, 27.11], [-1.51, 7.25, 27.33], [-4.61, 6.49, 26.79], [-2.3, 9.87, 26.76], [-3.13, 6.45, 26.69], [-7.33, 5.41, 26.9], [-5.53, 7.11, 25.76], [-4.88, 5.03, 26.61]], "largest_force_eV_per_A": 0.069}, "notes_on_the_results": {"warnings": ["SrTiO₃'s bare levels, and so the dipole, are those of its partly filled plane, and may be far from a real surface's. So may the line-up, where the crystals hardly bond.", "The joined cell has rearranged, moving an atom of O in GaBO₃ by 1.8 Å, and another search could end elsewhere."]}, "run_times": ["structure search with the learned potential PET-MAD and D3 (245 atoms): 1,281 s on 16 vCPUs (AMD EPYC).", "r²SCAN+rVV10 potentials and edges of a bulk crystal in our DFT code, 2 runs (5 to 10 atoms): 4 s each on 16 vCPUs (AMD EPYC).", "HSE06 band edges of a bulk crystal in our DFT code, 2 runs (5 to 10 atoms): 5 to 15 s each on 16 vCPUs (Intel Xeon).", "r²SCAN+rVV10 relaxation of a slab in our DFT code, 3 runs (105 to 245 atoms): 103 to 1,288 s each on 16 vCPUs (AMD EPYC).", "r²SCAN+rVV10 single point of a slab in our DFT code, 3 runs (105 to 245 atoms): 44 to 319 s each on 16 vCPUs (AMD EPYC, Intel Xeon)."]}